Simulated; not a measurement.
{"formula": "Sr2HfTe4", "space_group": "Pbam", "property": "band gap", "method": {"name": "HSE06, without phonons or spin–orbit coupling, but for the values that name the coupling", "program": "dft", "known_error": "In our tests on 150 semiconductors to which it gave 1 to 4 eV, HSE06 missed the measured gap by 0.3 eV on average, and was up to about 1 eV too narrow in ionic ones."}, "notes": ["The change that spin–orbit coupling makes to the gap is from HSE06 made self-consistent with it.", "In our tests on 16 gaps under 4 eV, HSE06 with the coupling was 0.2 eV narrower than measured on average, and it can be 1 eV narrower in an ionic crystal."], "values": {"band_gap_eV": 1.01, "gap_type": "direct", "valence_top_at": "Γ", "conduction_bottom_at": "Γ", "least_direct_gap_eV": 1.01, "band_gap_with_spin_orbit_eV": 0.8, "least_direct_gap_with_spin_orbit_eV": 0.8}, "structure": {"cell": {"a": 8.207, "b": 13.351, "c": 4.421}, "sites": [["Sr", "4g", 0.0947, 0.321, 0], ["Hf", "2b", 0, 0, 0.5], ["Te", "4g", 0.2261, 0.0512, 0], ["Te", "4h", 0.1192, 0.7993, 0.5]], "relaxed_in": "r²SCAN+rVV10", "starting_structure": "a guess, made by putting other elements into a known structure and scaling its cell"}, "ground_state": {"method": "r²SCAN+rVV10", "program": "dft", "energy_above_hull_meV_per_atom": 86, "band_gap_eV": 0.66, "band_gap_with_spin_orbit_eV": 0.49, "magnetic_order": "none"}, "run_times": {"this_property": ["HSE06 single point with band energies (14 atoms, 32 k-points, bands at 2 k-points): 33 s on 32 vCPUs (AMD EPYC).", "HSE06 single point (14 atoms, 8 k-points): 15 s on 16 vCPUs (AMD EPYC).", "HSE06+SOC single point (14 atoms, 8 k-points): 84 s on 16 vCPUs (AMD EPYC).", "Together these used 44 vCPU-minutes."]}}